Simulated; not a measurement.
{"title": "Ordered monolayers of R–C≡CH (R = butyl) on bare Co(0001)", "method": "Plane-wave PAW DFT in VASP 6.6.1, at 0 K with no vibrations. rev-vdW-DF2 relaxed the structures, and r²SCAN+rVV10, optB88-vdW and BEEF-vdW are single points on those. The three vdW-DFs use VASP's recommended PAW datasets at 500 eV, and r²SCAN+rVV10 harder ones at 600 eV. The single points have real-space projectors, a dipole correction and on a metal a finer mesh of k-points than the relaxations. Smearing is Gaussian, of 0.15 eV on a metal and otherwise 0.03, and energies are extrapolated to none. At each density, rigid molecules with extended chains were packed from random starts, the learned potential PET-MAD-S with D3 relaxed and varied the best of those, and DFT relaxed the lowest few. The free molecule is the lowest of up to four conformers, with its chain extended. The face is a ferromagnet, with collinear spins.", "known_errors": "This kind of calculation missed our marks against measured monolayers, each of which was compared at its measured density, or else at the one with the lowest energy per molecule. For 33 layers the change of work function was off by 0.5 to 0.6 eV (69 to 87%, by the functional), mostly too negative, which is about as poor as guessing one value. Only 8 of those were measured from a clean face, and there rev-vdW-DF2 was off by 0.4 eV (56%). The tilts of 22 were off by 23° (109%), mostly too large. The thicknesses of 13 were off by 18%, and the densities of 18 by 19%, both mostly too small. The energies are unchecked. A second, harder search of 55 random layers found a packing over 0.1 eV lower for 3 of them, by up to 0.3 eV (16%). It moved their changes of work function, which depend strongly on the packing, by about 0.14 eV (12%) on average, and by up to 1.6 eV. Finer k-points moved 16 layers' energies by at most 0.02 eV (0.3% on average). The layer is a perfect crystal with at most three molecules in its cell, on a flat face. So small a cell can space the heads unevenly, which overstates a layer's crowding. A real layer has disordered chains, domains and pinholes, and may rebuild the face, as thiolates do on Cu, Ag and Au by binding adatoms. The search started from the stated form of the head, with acidic protons free to move, so another form may be lower. No barrier to forming the layer, or to its falling apart, was calculated. The energies leave out the entropy that a gas loses on binding, and any solvent, so they don't by themselves say which density forms. ", "face": {"name": "bare Co(0001)", "made": "The slab was cut from the bulk crystal, with 4 atomic layers. The lowest 2 are held at the bulk's places. It keeps the lattice constants of r²SCAN+rVV10, and was relaxed again in each layer's own cell."}, "molecule": {"formula": "C₆H₁₀", "smiles": "C#CCCCC", "R": "butyl"}, "equation": "R–C≡CH → RCC* + ½ H₂", "notation": "* marks what is on the face, and a negative energy is downhill from the clean face and the gas. A tilt is from the face's normal, and the thickness runs from the clean face's highest atom to each molecule's highest, both other than H, and is averaged over the cell's molecules. The change of work function is that of the vacuum level over the face, against that under the slab. The change of moment is the whole cell's spin less the clean slab's, and is uncertain by about 0.2 μB, a third of a thiolate's.", "layers": [{"molecules_per_nm²": 5.44, "area_per_molecule_Å²": 18.4, "molecules_in_the_cell": 2, "k_points": "5×10, and 4×7 in r²SCAN+rVV10", "energy_of_the_equation_per_molecule_eV": {"rev-vdW-DF2": -2.2, "r²SCAN+rVV10": -2.13, "optB88-vdW": -2.14, "BEEF-vdW": -1.38}, "energy_per_area_in_rev-vdW-DF2_eV_per_nm²": -12.0, "change_of_work_function_eV": {"rev-vdW-DF2": -1.45, "r²SCAN+rVV10": -1.45, "optB88-vdW": -1.37, "BEEF-vdW": -1.2}, "change_of_moment_per_molecule_μB": {"rev-vdW-DF2": -1.7, "r²SCAN+rVV10": -0.5, "optB88-vdW": -1.8, "BEEF-vdW": -1.1}, "work_function_of_the_clean_slab_eV": {"rev-vdW-DF2": 5.23, "r²SCAN+rVV10": 5.11, "optB88-vdW": 5.22, "BEEF-vdW": 5.14}, "tilt_of_each_tail_degrees": [30, 19], "thickness_Å": 6.4, "gauche_bonds_within_the_cell's_tails": 0, "each_molecule's_bonds_to_the_face_Å": ["C–Co 1.82, C–Co 1.92, C–Co 1.92, C–Co 2.07, C–Co 2.09, C–Co 2.11", "C–Co 1.83, C–Co 1.92, C–Co 1.93, C–Co 2.05, C–Co 2.08, C–Co 2.24"], "packings_relaxed_with_the_potential": 80, "DFT's_other_packings_above_it_eV_per_molecule": [0.01, 0.02]}, {"molecules_per_nm²": 4.76, "area_per_molecule_Å²": 21.0, "molecules_in_the_cell": 1, "k_points": "10×10, and 7×7 in r²SCAN+rVV10", "energy_of_the_equation_per_molecule_eV": {"rev-vdW-DF2": -2.36, "r²SCAN+rVV10": -2.24, "optB88-vdW": -2.28, "BEEF-vdW": -1.54}, "energy_per_area_in_rev-vdW-DF2_eV_per_nm²": -11.2, "change_of_work_function_eV": {"rev-vdW-DF2": -1.37, "r²SCAN+rVV10": -1.46, "optB88-vdW": -1.31, "BEEF-vdW": -1.18}, "change_of_moment_per_molecule_μB": {"rev-vdW-DF2": -1.4, "r²SCAN+rVV10": -0.5, "optB88-vdW": -1.5, "BEEF-vdW": -1.2}, "work_function_of_the_clean_slab_eV": {"rev-vdW-DF2": 5.22, "r²SCAN+rVV10": 5.1, "optB88-vdW": 5.23, "BEEF-vdW": 5.13}, "tilt_of_each_tail_degrees": [35], "thickness_Å": 5.9, "gauche_bonds_within_the_cell's_tails": 0, "each_molecule's_bonds_to_the_face_Å": ["C–Co 1.83, C–Co 1.94, C–Co 1.95, C–Co 2.07, C–Co 2.08, C–Co 2.11"], "packings_relaxed_with_the_potential": 57, "DFT's_other_packings_above_it_eV_per_molecule": [0.01, 0.09]}, {"molecules_per_nm²": 3.81, "area_per_molecule_Å²": 26.3, "molecules_in_the_cell": 1, "k_points": "7×10, and 5×7 in r²SCAN+rVV10", "energy_of_the_equation_per_molecule_eV": {"rev-vdW-DF2": -2.32, "r²SCAN+rVV10": -2.25, "optB88-vdW": -2.24, "BEEF-vdW": -1.54}, "energy_per_area_in_rev-vdW-DF2_eV_per_nm²": -8.8, "change_of_work_function_eV": {"rev-vdW-DF2": -1.17, "r²SCAN+rVV10": -1.23, "optB88-vdW": -1.12, "BEEF-vdW": -0.99}, "change_of_moment_per_molecule_μB": {"rev-vdW-DF2": -1.6, "r²SCAN+rVV10": -0.3, "optB88-vdW": -1.7, "BEEF-vdW": -1.2}, "work_function_of_the_clean_slab_eV": {"rev-vdW-DF2": 5.23, "r²SCAN+rVV10": 5.12, "optB88-vdW": 5.23, "BEEF-vdW": 5.13}, "tilt_of_each_tail_degrees": [53], "thickness_Å": 5.1, "gauche_bonds_within_the_cell's_tails": 0, "each_molecule's_bonds_to_the_face_Å": ["C–Co 1.83, C–Co 1.93, C–Co 1.94, C–Co 2.09, C–Co 2.11, C–Co 2.15"], "packings_relaxed_with_the_potential": 54, "DFT's_other_packings_above_it_eV_per_molecule": [0.01, 0.07]}], "between_the_densities": {"molecules_per_nm²_with_the_lowest_energy_per_molecule": {"rev-vdW-DF2": 4.76, "r²SCAN+rVV10": 3.81, "optB88-vdW": 4.76, "BEEF-vdW": 4.76}, "one_density_is_within_0.05_eV_of_the_lowest_in_every_method": true, "energy_of_each_added_molecule_eV": {"from 3.81 to 4.76 per nm²": {"rev-vdW-DF2": -2.5, "r²SCAN+rVV10": -2.2, "optB88-vdW": -2.4, "BEEF-vdW": -1.6}, "from 4.76 to 5.44 per nm²": {"rev-vdW-DF2": -1.1, "r²SCAN+rVV10": -1.3, "optB88-vdW": -1.2, "BEEF-vdW": -0.2}}, "note": "An added molecule's energy is a small difference between two layers, which magnifies their errors several times."}, "structure_of_one_layer": {"molecules_per_nm²": 4.76, "cell_Å": [[2.463, 4.267, 0.0], [-4.927, 0.0, 0.0], [0.0, 0.0, 30.0]], "atoms_Å": ["Co -2.46 1.42 1.00 held", "Co -1.23 0.71 3.00 held", "Co -2.45 1.42 5.00", "Co -1.19 0.69 7.02", "Co 0.00 1.42 1.00 held", "Co -3.69 0.71 3.00 held", "Co -0.00 1.43 5.04", "Co -3.69 0.79 6.96", "Co -1.23 3.56 1.00 held", "Co 0.00 2.84 3.00 held", "Co -1.23 3.55 5.02", "Co -0.01 2.85 7.03", "Co 1.23 3.56 1.00 held", "Co -2.46 2.84 3.00 held", "Co 1.23 3.56 5.04", "Co -2.53 2.80 6.96", "C -6.16 3.55 8.20", "C -7.30 4.24 8.49", "C -7.86 4.71 9.80", "C -6.75 5.29 10.69", "C -7.27 5.93 11.97", "C -6.15 6.36 12.91", "H -8.35 3.86 10.30", "H -8.65 5.47 9.64", "H -6.03 4.49 10.92", "H -6.19 6.04 10.09", "H -7.90 6.80 11.71", "H -7.94 5.22 12.49", "H -5.47 7.07 12.42", "H -5.54 5.49 13.22", "H -6.54 6.84 13.82"]}, "run_times": ["rev-vdW-DF2 relaxation of a molecule in VASP, with the learned potential PET-MAD-S choosing the steps (16 atoms): 193 s on 32 vCPUs (AMD EPYC).", "single points of a molecule in VASP, in rev-vdW-DF2, optB88-vdW, BEEF-vdW (16 atoms): 269 s on 32 vCPUs (AMD EPYC).", "single points of a molecule in VASP, in r²SCAN+rVV10 (16 atoms): 218 s on 32 vCPUs (AMD EPYC).", "rev-vdW-DF2 relaxation of a molecule in VASP, with the learned potential PET-MAD-S choosing the steps (2 atoms): 160 s on 8 vCPUs (AMD EPYC).", "single points of a molecule in VASP, in rev-vdW-DF2, optB88-vdW, BEEF-vdW (2 atoms): 206 s on 8 vCPUs (AMD EPYC).", "single points of a molecule in VASP, in r²SCAN+rVV10 (2 atoms): 183 s on 8 vCPUs (AMD EPYC).", "search over packings with the learned potential PET-MAD-S and D3 (58 atoms): 364 s on 32 vCPUs (AMD EPYC).", "rev-vdW-DF2 relaxation in VASP, with the learned potential PET-MAD-S choosing the steps, 3 runs (58 atoms): 2,535 to 3,814 s each on 32 vCPUs (AMD EPYC).", "rev-vdW-DF2 relaxation in VASP, with the learned potential PET-MAD-S choosing the steps, 13 runs (16 to 35 atoms): 1,249 to 4,127 s each on 16 vCPUs (AMD EPYC, Intel Xeon).", "single points in VASP, in rev-vdW-DF2, optB88-vdW, BEEF-vdW, with spin, 8 runs (16 to 58 atoms): 1,164 to 5,697 s each on 32 vCPUs (AMD EPYC, Intel Xeon).", "single points in VASP, in r²SCAN+rVV10, with spin, 6 runs (16 to 58 atoms): 3,226 to 6,161 s each on 32 vCPUs (AMD EPYC, Intel Xeon).", "search over packings with the learned potential PET-MAD-S and D3, 2 runs (31 to 35 atoms): 121 to 141 s each on 16 vCPUs (Intel Xeon)."]}